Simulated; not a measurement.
{"series": "Paramagnetic Si on a cation's site, where that cation's formal charge and the defect's charge add to +3, with S = 1/2", "what_changes": "the host or the site, and with them perhaps the atom that holds the spin", "about": "These values are gathered from the members' own records, and the series may have further members that aren't given here. A pair of members is compared in the methods that have both. The methods disagree on it if two put it in opposite orders, each by more than any stated margin, and it's otherwise too close to tell if one is within that margin. Signs are counted likewise. A percentage is null where the mean size is within the margin. Agreement between methods doesn't show that they're right.", "quantities": [{"quantity": "the isotropic hyperfine coupling of ²⁹Si, in MHz", "methods_and_checks": ["These are calculated by DFT in VASP, in HSE06, a dielectric-dependent PBE0, r²SCAN and PBEsol, all at HSE06's static structure, with no spin–orbit coupling. Even in the hybrids, a small isotropic part can be off by tens of per cent or more for that reason, as each record's tests on radicals show. Each cell has one k-point. For the same spin density a coupling goes as 1/S. Against measured couplings, HSE06's median error in size was 7% for nuclei other than transition-metal guests' own, which passed our check, and 39% for those, which missed it: d³ and d⁵ ions were too small, and the d⁷ and d⁸ ions of Co, Ni and Cu too large."], "members": [{"member": "Si_Al(0) in wurtzite AlN", "note": "never the lowest charge", "HSE06": -110.0, "DD-PBE0": -109.0, "r²SCAN": -120.0, "PBEsol": -111.0}, {"member": "Si_Al(0) in α-Al₂O₃", "note": "never the lowest charge", "HSE06": -2626.0, "DD-PBE0": -2662.0, "r²SCAN": -2577.0, "PBEsol": -2404.0}, {"member": "Si_Al(0) in θ-Al₂O₃", "note": "on site 1 of Al's 2 kinds (4 O at a mean 1.77 Å in the crystal); never the lowest charge", "HSE06": -632.0, "DD-PBE0": -632.0, "r²SCAN": -632.0, "PBEsol": -604.0}, {"member": "Si_B(0) in bulk hexagonal BN", "HSE06": -806.0, "DD-PBE0": -807.0, "r²SCAN": -833.0, "PBEsol": -757.0}, {"member": "Si_B(0) in cubic BN", "note": "never the lowest charge; its spin is spread widely", "HSE06": -7.74}, {"member": "Si_Hf(-1) in Hf₀.₅Zr₀.₅O₂ in hafnia's polar orthorhombic form, with Hf and Zr in alternate (001) planes", "note": "a small coupling of Zr is rough", "HSE06": -1706.0, "DD-PBE0": -1690.0, "r²SCAN": -1685.0, "PBEsol": -1558.0}, {"member": "Si_Hf(-1) in monoclinic HfO₂", "HSE06": -1750.0, "DD-PBE0": -1742.0, "r²SCAN": -1740.0, "PBEsol": -1623.0}, {"member": "Si_Hf(-1) in polar orthorhombic HfO₂", "note": "its own record has a further note", "HSE06": -1781.0, "DD-PBE0": -1769.0, "r²SCAN": -1763.0, "PBEsol": -1642.0}, {"member": "Si_La(0) in hexagonal La₂O₃", "note": "never the lowest charge; its spin is spread widely", "HSE06": -16.7}, {"member": "Si_Y(0) in bixbyite Y₂O₃", "note": "on site 2 of Y's 2 kinds (6 O at a mean 2.28 Å in the crystal); never the lowest charge", "HSE06": -23.8, "DD-PBE0": -23.2, "r²SCAN": -25.2, "PBEsol": -31.1}, {"member": "Si_Zr(-1) in monoclinic ZrO₂", "note": "a small coupling of Zr is rough", "HSE06": -1640.0, "DD-PBE0": -1626.0, "r²SCAN": -1626.0, "PBEsol": -1504.0}]}, {"quantity": "the net spin in the space that is nearer to the guest than to any other atom, in electrons", "methods_and_checks": ["These are calculated by DFT in VASP, in HSE06, a dielectric-dependent PBE0, r²SCAN and PBEsol, all at HSE06's static structure, with no spin–orbit coupling. Even in the hybrids, a small isotropic part can be off by tens of per cent or more for that reason, as each record's tests on radicals show. Each cell has one k-point. For the same spin density a coupling goes as 1/S. Against measured couplings, HSE06's median error in size was 7% for nuclei other than transition-metal guests' own, which passed our check, and 39% for those, which missed it: d³ and d⁵ ions were too small, and the d⁷ and d⁸ ions of Co, Ni and Cu too large."], "members": [{"member": "Si_Al(0) in wurtzite AlN", "note": "never the lowest charge", "HSE06": 0.233, "DD-PBE0": 0.232, "r²SCAN": 0.226, "PBEsol": 0.172}, {"member": "Si_Al(0) in α-Al₂O₃", "note": "never the lowest charge", "HSE06": 0.511, "DD-PBE0": 0.519, "r²SCAN": 0.518, "PBEsol": 0.459}, {"member": "Si_Al(0) in θ-Al₂O₃", "note": "on site 1 of Al's 2 kinds (4 O at a mean 1.77 Å in the crystal); never the lowest charge", "HSE06": 0.37, "DD-PBE0": 0.376, "r²SCAN": 0.369, "PBEsol": 0.326}, {"member": "Si_B(0) in bulk hexagonal BN", "HSE06": 0.582, "DD-PBE0": 0.582, "r²SCAN": 0.582, "PBEsol": 0.548}, {"member": "Si_B(0) in cubic BN", "note": "never the lowest charge; its spin is spread widely", "HSE06": 0.041}, {"member": "Si_Hf(-1) in Hf₀.₅Zr₀.₅O₂ in hafnia's polar orthorhombic form, with Hf and Zr in alternate (001) planes", "note": "a small coupling of Zr is rough", "HSE06": 0.602, "DD-PBE0": 0.596, "r²SCAN": 0.599, "PBEsol": 0.549}, {"member": "Si_Hf(-1) in monoclinic HfO₂", "HSE06": 0.612, "DD-PBE0": 0.608, "r²SCAN": 0.612, "PBEsol": 0.565}, {"member": "Si_Hf(-1) in polar orthorhombic HfO₂", "note": "its own record has a further note", "HSE06": 0.601, "DD-PBE0": 0.596, "r²SCAN": 0.6, "PBEsol": 0.552}, {"member": "Si_La(0) in hexagonal La₂O₃", "note": "never the lowest charge; its spin is spread widely", "HSE06": 0.004}, {"member": "Si_Y(0) in bixbyite Y₂O₃", "note": "on site 2 of Y's 2 kinds (6 O at a mean 2.28 Å in the crystal); never the lowest charge", "HSE06": 0.005, "DD-PBE0": 0.005, "r²SCAN": 0.006, "PBEsol": 0.006}, {"member": "Si_Zr(-1) in monoclinic ZrO₂", "note": "a small coupling of Zr is rough", "HSE06": 0.612, "DD-PBE0": 0.606, "r²SCAN": 0.609, "PBEsol": 0.559}]}]}